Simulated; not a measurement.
{"reaction": "MoO2Br2 + AlCl3 → MoO2BrCl + AlBrCl2", "what": "Exchange of ligands in the gas: Br on Mo changes places with Cl on the Al of AlCl3.", "about": "One reaction of two uncharged molecules in the gas. The first is a precursor for atomic layer or chemical vapour deposition, a fragment of one or the product of its earlier exchanges, and the other a co-reactant, etchant, by-product or radical that it may meet. Such reactions run where doses overlap, and are only analogues of those on a surface. The reaction was listed by rule, so the same pair may react faster in another way, and its molecules may never have been made. Each is taken as a monomer, though some, such as BH3 and many of Al's, dimerise. Formulas show which atoms are joined, and no multiple bonds.", "method": {"program": "PySCF 2.15.1, in Gaussian basis sets with density fitting. Elements beyond Kr have scalar-relativistic core potentials, and lighter ones no relativity.", "search": "The learned potential OrbMol-v2 searched each molecule's shapes, conformers and spins. It sought the path from random guesses with the bonds half made, and by drawing the free molecules together, and followed each saddle down on both sides. Isomers of one complex are taken to interconvert freely.", "structures": "The lowest few forms of each molecule and the lowest path's saddles were relaxed in ωB97X-D3(BJ), in def2-TZVP with def2-SVP on C and H. So were that path's intermediates, and the reactants' complex and the deepest one where the potential binds them by over 34 kJ/mol, in one whole spin. That functional also gave the harmonic vibrations (by finite differences), the dipoles, the Mayer bond orders and the Hirshfeld charges, whose free atoms are spherical, spin-restricted Hartree–Fock ones.", "energies": "Single points on those structures in def2-TZVPD, with no counterpoise correction. ωB97M-V is the main method, and each molecule has the spin that is lowest in it. Open shells are unrestricted, and so is a singlet saddle, pair's complex or molecule with a partly filled d shell, where ωB97X-D3(BJ) finds that lower. Those states were tested for stability only in that functional, from which the others start. The d⁰ molecules of Cr, Ru and Os were tested too, unless a doubt says otherwise, but are taken as open shells only where all four functionals prefer that by 8 kJ/mol or more, since exact exchange favours it. Other singlet molecules are restricted and untested. r²SCAN has no exact exchange, and usually puts barriers too low. Spin–orbit coupling is left out, but for the levels of free O, OH and halogen atoms, which are from separate first-order PBE0 runs in our DFT code.", "CCSD(T)": "On restricted Hartree–Fock orbitals with a frozen core, in def2-TZVPP, plus MP2's change on going to def2-QZVPP. It isn't extrapolated to a complete basis. Transition metals' outer s and p shells, and the d shells of Ga to Br and In to I, are correlated in these valence bases with no counterpoise correction, which overbinds their saddles and complexes (by up to 26 kJ/mol, or 39%, in a few tests in MP2).", "thermal_terms": "Ideal gases at 1 bar, of rigid rotors with unscaled harmonic vibrations, each in one conformer. The entropy of modes under about 100 cm⁻¹ is damped by Grimme's formula. All the methods share these terms.", "rates": "Transition-state theory from the free reactants over each saddle, with Eckart's tunnelling. That is in series with their meeting, as hard spheres 5 Å across, and with the products' parting, by detailed balance with such a meeting (or for a single product, with its falling apart at kT/h). They're forward rates, in the limit of high pressure, with any complex in a steady state. An error of 10 kJ/mol changes one eightfold at 300 °C. The shared entropies' error can be tenfold too, and isn't in the spread."}, "known_errors": ["Against measurements on small molecules, ωB97M-V missed three of our five marks. Its reaction enthalpies are off by 7 kJ/mol on average (8%) in 27 cases with no transition metal, which passed, and by 20 (24%) in 14 with one, which missed. Its 16 rates of abstraction are off threefold on average, which passed. Its 12 other rates are off twentyfold, and their changes between like cases by 106%, which missed. The worst are its only two of transition metals: Ti(NMe2)4 with NH3 is ten million times too slow, for no known reason, and Fe(CO)4 with H2, which changes spin, 20,000 times too fast. Its 20 activation energies are off by 7 kJ/mol (42%), which missed. In that order CCSD(T), which lacks that Ti case, is off by 6%, 16%, elevenfold, eightfold and 21%. Four more cases have no calculated rate. Nearly all the rates are of silanes and germanes, and none is of Mo, W, Ru, Rh or Ir, nor of an exchange between centres, a silylation, an addition to an oxo or a transfer of O.", "In 47 random cases with a rate, most of them small, a separate search from other random starts gave one over ten times higher in 1 (2%), by 300,000 times, and over ten times lower in 2.", "DFT refines only the potential's lowest saddle for a stage, unless that fails. "], "molecules": {"MoO2Br2": {"spin": "singlet", "reacting_bonds": ["Mo–Br 2.38 Å, order 1.03"], "charges_e": ["Mo +0.83"], "dipole_D": 1.25, "symmetry_number": 2}, "AlCl3": {"spin": "singlet", "reacting_bonds": ["Al–Cl 2.07 Å, order 1.27"], "charges_e": ["Al +0.54"], "dipole_D": 0.0, "symmetry_number": 6}, "MoO2BrCl": {"spin": "singlet", "reacting_bonds": ["Mo–Cl 2.24 Å, order 1.00"], "charges_e": ["Mo +0.86"], "dipole_D": 1.15, "symmetry_number": 1}, "AlBrCl2": {"spin": "singlet", "reacting_bonds": ["Al–Br 2.22 Å, order 1.27"], "charges_e": ["Al +0.51"], "dipole_D": 0.16, "symmetry_number": 2}}, "reaction_enthalpy_at_298_K_kJ_mol": {"ωB97M-V": 5.6, "PW6B95-D3(BJ)": 6.8, "PBE0-D3(BJ)": 5.6, "r²SCAN-D4": 6.0, "CCSD(T)": 8.4, "range": "2.8 kJ/mol, of values near zero", "signs": "agree"}, "of_which_zero_point_kJ_mol": 0.1, "reaction_entropy_at_298_K_J_mol_K": 15.8, "ωB97M-V_reaction_free_energy_at_1_bar_kJ_mol": {"100 °C": -0.3, "200 °C": -2.0, "300 °C": -3.6, "400 °C": -5.2}, "paths": [{"whole_spin": "singlet", "tries": 64, "path": "The lowest found. A lower one may exist.", "stages": [{"no_barrier": "On the potential the free reactants can fall together into an intermediate with both the old and the new bonds with no barrier. ωB97X-D3(BJ) single points at 19 places on that approach, from +0 to -83 kJ/mol over those molecules in their lowest spins, show none over 4 kJ/mol, though one between two of them wouldn't show, and that functional and basis tend to bind more than ωB97M-V does."}, {"no_barrier": "On the potential the free products can fall together into an intermediate with both the old and the new bonds with no barrier. ωB97X-D3(BJ) single points at 22 places on that approach, from +0 to -91 kJ/mol over those molecules in their lowest spins, show none over 4 kJ/mol, though one between two of them wouldn't show, and that functional and basis tend to bind more than ωB97M-V does."}], "lowest_complexes_found": [{"what": "the reactants' complex", "enthalpy_over_the_free_reactants_at_298_K_kJ_mol": {"ωB97M-V": -88.3, "PW6B95-D3(BJ)": -97.5, "PBE0-D3(BJ)": -93.7, "r²SCAN-D4": -94.4, "range": "9.2 kJ/mol, 10% of their mean size", "signs": "agree"}, "entropy_at_298_K_J_mol_K": -172.2, "parting": ["Mo–Br 2.36 Å, order 1.18", "Al–Cl 2.17 Å, order 0.85"], "forming": ["Mo–Cl 2.85 Å, order 0.38", "Al–Br 4.28 Å, order 0.00"], "other_bonds_between_the_two": ["O–Al 1.86 Å, order 0.63"], "charge_on_the_first_reactants_atoms_e": 0.21}, {"what": "an intermediate with both the old and the new bonds", "enthalpy_over_the_free_reactants_at_298_K_kJ_mol": {"ωB97M-V": -45.8, "PW6B95-D3(BJ)": -47.7, "PBE0-D3(BJ)": -48.2, "r²SCAN-D4": -40.5, "range": "7.7 kJ/mol, 17% of their mean size", "signs": "agree"}, "entropy_at_298_K_J_mol_K": -160.1, "parting": ["Mo–Br 2.62 Å, order 0.65", "Al–Cl 2.21 Å, order 0.75"], "forming": ["Mo–Cl 2.57 Å, order 0.54", "Al–Br 2.39 Å, order 0.68"], "charge_on_the_first_reactants_atoms_e": 0.13}]}], "rates": {"no_saddle": "The methods enter only by the reaction's free energy, so their agreement says nothing of the rate's error.", "°C": [100, 200, 300, 400], "log10_rate_constant_cm3_per_molecule_and_s": {"ωB97M-V": [-9.9, -9.8, -9.7, -9.7], "PW6B95-D3(BJ)": [-10.0, -9.9, -9.8, -9.7], "PBE0-D3(BJ)": [-9.9, -9.8, -9.7, -9.7], "r²SCAN-D4": [-10.0, -9.8, -9.7, -9.7], "CCSD(T)": [-10.2, -9.9, -9.8, -9.7], "range": [0.3, 0.1, 0.1, 0.0]}, "ωB97M-V_log10_chance_per_collision": [-0.3, -0.2, -0.2, -0.2], "ωB97M-V_limited_at_300_°C_by": "the reactants' meeting, so this is only a ceiling, and the need to line up can make the real rate far lower"}, "run_times": ["search over shapes, conformers and spins, with the learned potential OrbMol-v2, 4 runs (4 to 5 atoms): 13 to 17 s each on 4 vCPUs (AMD EPYC).", "ωB97X-D3(BJ) relaxations and vibrations, and single points in four functionals, in PySCF, 3 runs (4 to 5 atoms): 91 to 280 s each on 8 vCPUs (AMD EPYC).", "ωB97X-D3(BJ) relaxations and vibrations, and single points in four functionals, in PySCF (4 atoms): 68 s on 4 vCPUs (AMD EPYC).", "search for a reaction's path, with the learned potential OrbMol-v2 (9 atoms): 223 s on 16 vCPUs (AMD EPYC).", "ωB97X-D3(BJ) single points along a path, in PySCF, 2 runs (9 atoms): 710 to 813 s each on 16 vCPUs (AMD EPYC).", "ωB97X-D3(BJ) relaxation of a complex, its vibrations, and single points in four functionals, in PySCF, 2 runs (9 atoms): 1,553 to 1,620 s each on 16 vCPUs (AMD EPYC).", "CCSD(T) in a triple-zeta basis, and MP2 in that and a quadruple-zeta one, in PySCF, 3 runs (4 to 5 atoms): 89 to 796 s each on 8 vCPUs (AMD EPYC).", "CCSD(T) in a triple-zeta basis, and MP2 in that and a quadruple-zeta one, in PySCF (4 atoms): 81 s on 4 vCPUs (AMD EPYC)."]}